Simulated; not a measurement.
{"material": "Fd-3m Lu₂Sn₂O₇(110) on Fm-3m ZrO₂(110)", "family": "junctions of semiconductors and insulators", "design": {"substrate": "ZrO2 Fm-3m", "film": "Lu2Sn2O7", "fit": 1}, "method": "One abrupt interface between two stoichiometric slabs in vacuum, at 0 K, with the film strained to the substrate. Indices are on the axes of each space group's standard setting. Each crystal was relaxed beforehand in r²SCAN+rVV10 in VASP. The learned potential PET-MAD ranked its faces and endings, and with D3 chose the arrangement, and but for magnetic metals and some other magnets set the film's thinning and inner displacements and each slab's far face, which DFT holds as they are. r²SCAN+rVV10 in our DFT code (PAW, 480 eV, dipole correction) relaxed up to 6 Å on each side of the interface, and the same atoms of each slab alone, for up to three pairs of endings. The values are those of the pair with the highest work of separation less the cost of its two cuts, which is the potential's less what the bare slabs gain in DFT. Band edges are those of the unstrained bulk crystals in HSE06, plus any spin–orbit shift from r²SCAN in VASP, lined up by the atoms' potentials in each slab's middle, and followed to the interface along any field there.", "check_against_measurements": {"summary": "The valence offsets were compared with published measurements on 103 pairs, whatever face was measured, and the conduction offsets on 40, many of them derived from measured gaps. They were 0.91 and 0.93 eV off (root mean square). Half of the valence offsets were within 0.38 eV, but 19 missed by over 1 eV, and the worst by 3.9 eV. Sorted afterwards, those with a face that is said to be made neutral by a partly filled plane, or with a warning of a field, did no better than predicting no change, and those with a gap of over 6 eV were about 1.2 eV off. The work and the dipole are unchecked. About a fifth of the library was added after this comparison: most of its magnets, ordered alloys and semimetals, every crystal of over 24 atoms, and those with Pr, Nd or a noble gas.", "properties": {"valence offset": {"bar": "missed, with a mean error in a change of 0.92 eV, against a bar of 0.35 and 1.76 for predicting no change", "least_change_taken_as_resolved": "0.95 eV"}, "conduction offset": {"bar": "missed, with a mean error in a change of 0.70 eV, against a bar of 0.35 and 1.42 for predicting no change", "least_change_taken_as_resolved": "0.95 eV"}}}, "known_limit": "Where our DFT code holds a lanthanide's 4f shell in the core, it uses pslibrary's PAW files with an added f projector. That projector was set by agreement with VASP, so a repeat in VASP isn't wholly independent. Our DFT code often warns that a k-mesh, which is shifted off Γ, lacks the crystal's symmetry. For 107 bulk crystals with that warning, the HSE06 gaps were within 0.1 eV of VASP's. Its effect on the slabs is untested.", "warnings": ["The 4f electrons of Lu are held in the core, as for a trivalent atom, by pslibrary's PAW files with an added f projector that was set by agreement with VASP.", "Nothing tests how far the two crystals would react in time, or whether this interface could be grown. Other faces, endings or oxygen contents can give very different values."], "caution": "Some of these results are doubtful; see the notes after them.", "substrate": {"formula": "ZrO2", "space_group": "Fm-3m", "lattice_lengths_A": [5.081, 5.081, 5.081], "face": "(110)", "cells_in_the_ending": 1, "outer_planes_before_relaxing": "ZrO₂, ZrO₂ at 1.8 Å", "on_the_relaxed_bare_face": "each element's outermost atom lies at a depth of 0.0 Å for O and 0.3 Å for Zr", "hse06_gap_eV": 5.0, "r2scan_rvv10_gap_without_spin_orbit_coupling_eV": 3.89, "spin_orbit_coupling_included": true, "bare_ionisation_energy_eV": 6.54, "bare_electron_affinity_eV": 1.55}, "film": {"formula": "Lu2Sn2O7", "space_group": "Fd-3m", "lattice_lengths_A": [10.24, 10.24, 10.24], "face": "(110)", "cells_in_the_ending": 1, "outer_planes_before_relaxing": "LuSnO₂, O₂ at 0.5 Å, Lu₂Sn₂O₆ at 2.0 Å (the cut goes through a plane of Lu₂Sn₂O₄, and leaves it partly filled, with LuSnO₂)", "on_the_relaxed_bare_face": "each element's outermost atom lies at a depth of 0.0 Å for O, 0.1 Å for Sn and 0.3 Å for Lu", "note": "The lattice lengths are the unstrained crystal's, and the bare levels the strained film's.", "hse06_gap_eV": 4.45, "r2scan_rvv10_gap_without_spin_orbit_coupling_eV": 3.46, "spin_orbit_coupling_included": true, "bare_ionisation_energy_eV": 7.27, "bare_electron_affinity_eV": 2.82}, "fit": "1 cell of Lu₂Sn₂O₇(110) on 4 of ZrO₂(110), with [1-10] along [1-10], in 73.0 Å² and 242 atoms; the film is strained by −0.8% and −0.8% in the plane and +0.8% along its normal", "values": {"valence_offset_eV": -0.37, "conduction_offset_eV": -0.91, "work_of_separation_J_per_m2": 2.02, "shortest_distance_across_A": 2.05, "interface_dipole_eV": 0.36, "alignment": "staggered (type II), with the lower conduction edge in Lu₂Sn₂O₇ and the higher valence edge in ZrO₂"}, "standard_errors": {}, "definitions": {"valence_offset_eV": "The film's valence edge less the substrate's.", "conduction_offset_eV": "The film's conduction edge less the substrate's.", "work_of_separation_J_per_m2": "The energy to part the interface into two relaxed slabs, with the film still strained.", "shortest_distance_across_A": "The shortest distance between an atom of the substrate and one of the film.", "interface_dipole_eV": "How far joining raises the film's levels against the substrate's, from where a common vacuum level puts them."}, "search": ["the learned potential PET-MAD, with D3's dispersion, relaxed 32 placings, and has a work of separation of 1.99 J/m² for this one", "ZrO₂ ends, before relaxing and in one cell of its face, in ZrO₂, ZrO₂ at 1.8 Å", "Lu₂Sn₂O₇ ends, before relaxing and in one cell of its face, in LuSnO₂, O₂ at 0.5 Å, Lu₂Sn₂O₆ at 2.0 Å (the cut goes through a plane of Lu₂Sn₂O₄, and leaves it partly filled, with LuSnO₂)"], "other_endings": [], "bonding": "shortest distance across 2.05 Å (Sn–O, the film's atom first); contacts within 1.17 times their covalent radii and 0.7 Å of both atoms' shortest: Sn–O 2.7 per nm² at 2.05–2.12 Å, Lu–O 2.7 per nm² at 2.14–2.20 Å, O–Zr 5.5 per nm² at 2.16–2.41 Å", "structure": {"cell_A": [[7.185, 0.0, 0.0], [0.0, 10.161, 0.0], [0.0, 0.0, 51.84]], "symbols": "Zr O O Zr O O Zr O O Zr O O Zr O O Zr O O Zr O O Zr O O Zr O O Zr O O Zr O O Zr O O Zr O O Zr O O Zr O O Zr O O Zr O O Zr O O Zr O O Zr O O Zr O O Zr O O Zr O O Zr O O Zr O O Zr O O Zr O O Zr O O Zr O O Zr O O Zr O O Zr O O Zr O O Zr O O Zr O O Zr O O Zr O O Zr O O Zr O O Zr O O Zr O O Zr O O Zr O O Zr O O O O Lu Sn O O Lu Lu Sn Sn O O O O O O O O O O Lu Lu Sn Sn O O O O Lu Lu Sn Sn O O O O O O O O O O Lu Lu Sn Sn O O O O Lu Lu Sn Sn O O O O O O O O O O Lu Lu Sn Sn O O O O Lu Lu Sn Sn O O O O O O O O O O Lu Lu Sn Sn O O O O Lu Lu Sn Sn O O O O O O O O Lu Sn O O", "substrate_atoms": 132, "positions_from_the_learned_potential_A": [[0.0, 10.16, 7.06], [1.8, 1.23, 6.8], [1.8, 3.86, 6.8], [1.8, 2.54, 8.45], [0.0, 3.8, 8.63], [0.0, 1.27, 8.63], [7.18, 0.0, 10.5], [1.8, 1.27, 10.43], [1.8, 3.82, 10.43], [1.8, 2.54, 12.21], [0.0, 3.81, 12.21], [0.0, 1.27, 12.21], [0.0, 0.0, 14.01], [1.8, 1.27, 14.01], [1.8, 3.81, 14.01], [1.8, 2.54, 15.81], [0.0, 3.81, 15.81], [0.0, 1.27, 15.81], [0.0, 0.0, 17.6], [1.8, 1.27, 17.6], [1.8, 3.81, 17.6], [1.8, 2.54, 19.4], [0.0, 3.81, 19.4], [0.0, 1.27, 19.4], [7.18, 10.09, 21.16], [1.8, 1.11, 21.23], [1.8, 3.65, 21.17], [1.8, 2.56, 22.95], [0.04, 3.95, 22.96], [7.16, 1.39, 23.02], [7.17, 0.08, 24.68], [1.8, 1.29, 24.79], [1.79, 3.7, 24.73], [0.0, 5.08, 7.06], [1.8, 6.31, 6.8], [1.8, 8.94, 6.8], [1.8, 7.62, 8.45], [0.0, 8.88, 8.63], [0.0, 6.35, 8.63], [7.18, 5.08, 10.5], [1.8, 6.35, 10.43], [1.8, 8.9, 10.43], [1.8, 7.62, 12.21], [0.0, 8.89, 12.21], [0.0, 6.35, 12.21], [0.0, 5.08, 14.01], [1.8, 6.35, 14.01], [1.8, 8.89, 14.01], [1.8, 7.62, 15.81], [0.0, 8.89, 15.81], [0.0, 6.35, 15.81], [0.0, 5.08, 17.6], [1.8, 6.35, 17.6], [1.8, 8.89, 17.6], [1.8, 7.62, 19.4], [0.0, 8.89, 19.4], [0.0, 6.35, 19.4], [0.0, 5.11, 21.15], [1.8, 6.18, 21.16], [1.8, 8.73, 21.21], [1.8, 7.68, 23.27], [0.03, 9.04, 23.02], [7.18, 6.53, 23.01], [7.18, 5.09, 24.68], [1.8, 6.21, 24.84], [1.79, 8.97, 24.9], [3.59, 10.16, 7.06], [5.39, 1.23, 6.8], [5.39, 3.86, 6.8], [5.39, 2.54, 8.45], [3.59, 3.8, 8.63], [3.59, 1.27, 8.63], [3.59, 0.0, 10.5], [5.39, 1.27, 10.43], [5.39, 3.82, 10.43], [5.39, 2.54, 12.21], [3.59, 3.81, 12.21], [3.59, 1.27, 12.21], [3.59, 0.0, 14.01], [5.39, 1.27, 14.01], [5.39, 3.81, 14.01], [5.39, 2.54, 15.81], [3.59, 3.81, 15.81], [3.59, 1.27, 15.81], [3.59, 0.0, 17.6], [5.39, 1.27, 17.6], [5.39, 3.81, 17.6], [5.39, 2.54, 19.4], [3.59, 3.81, 19.4], [3.59, 1.27, 19.4], [3.59, 10.09, 21.16], [5.39, 1.1, 21.19], [5.39, 3.65, 21.2], [5.39, 2.57, 22.97], [3.56, 3.95, 22.96], [3.61, 1.4, 23.02], [3.6, 0.08, 24.68], [5.39, 1.25, 24.86], [5.39, 3.73, 24.67], [3.59, 5.08, 7.06], [5.39, 6.31, 6.8], [5.39, 8.94, 6.8], [5.39, 7.62, 8.45], [3.59, 8.88, 8.63], [3.59, 6.35, 8.63], [3.59, 5.08, 10.5], [5.39, 6.35, 10.43], [5.39, 8.9, 10.43], [5.39, 7.62, 12.21], [3.59, 8.89, 12.21], [3.59, 6.35, 12.21], [3.59, 5.08, 14.01], [5.39, 6.35, 14.01], [5.39, 8.89, 14.01], [5.39, 7.62, 15.81], [3.59, 8.89, 15.81], [3.59, 6.35, 15.81], [3.59, 5.08, 17.6], [5.39, 6.35, 17.6], [5.39, 8.89, 17.6], [5.39, 7.62, 19.4], [3.59, 8.89, 19.4], [3.59, 6.35, 19.4], [3.59, 5.11, 21.15], [5.39, 6.17, 21.16], [5.39, 8.72, 21.23], [5.39, 7.66, 23.23], [3.56, 9.04, 23.02], [3.6, 6.53, 23.01], [3.6, 5.09, 24.68], [5.39, 6.22, 24.85], [5.39, 8.95, 24.82], [0.08, 3.76, 45.04], [3.51, 3.76, 45.04], [5.39, 2.41, 44.74], [1.8, 2.66, 44.85], [3.26, 1.2, 44.71], [0.33, 1.2, 44.71], [3.6, 4.87, 43.03], [7.17, 4.87, 43.03], [3.51, 10.06, 43.18], [0.08, 10.06, 43.18], [5.39, 3.38, 42.94], [1.8, 6.01, 42.97], [1.8, 9.05, 43.28], [5.39, 0.23, 43.73], [1.8, 3.27, 42.97], [5.39, 6.22, 43.18], [3.45, 1.09, 41.55], [3.83, 8.68, 41.71], [6.94, 8.68, 41.71], [0.14, 1.09, 41.55], [1.8, 7.4, 41.4], [5.39, 2.48, 41.02], [1.8, 2.31, 41.22], [5.39, 7.38, 41.48], [0.24, 3.6, 40.9], [6.94, 6.19, 40.97], [3.84, 6.19, 40.97], [3.35, 3.6, 40.9], [7.17, 9.91, 39.44], [3.61, 9.91, 39.44], [0.02, 4.94, 39.41], [3.58, 4.94, 39.4], [1.79, 8.69, 39.47], [5.39, 1.07, 39.37], [5.39, 4.01, 39.37], [1.8, 5.86, 39.4], [5.39, 8.32, 39.51], [1.8, 1.39, 39.43], [6.96, 6.18, 37.83], [0.23, 3.65, 37.83], [3.36, 3.65, 37.83], [3.82, 6.18, 37.83], [5.39, 2.37, 37.6], [1.8, 7.45, 37.6], [5.39, 7.45, 37.6], [1.8, 2.37, 37.6], [3.82, 8.73, 37.36], [3.36, 1.1, 37.36], [0.23, 1.1, 37.36], [6.96, 8.73, 37.36], [3.59, 4.91, 35.77], [0.0, 4.91, 35.77], [3.59, 9.99, 35.77], [0.0, 9.99, 35.77], [5.39, 3.63, 35.77], [1.8, 6.19, 35.77], [1.8, 9.09, 35.77], [5.39, 0.74, 35.78], [1.8, 3.26, 35.77], [5.39, 6.56, 35.77], [3.36, 1.1, 34.18], [3.83, 8.73, 34.18], [6.96, 8.73, 34.18], [0.23, 1.1, 34.18], [1.8, 7.45, 33.95], [5.39, 2.37, 33.95], [1.8, 2.37, 33.95], [5.39, 7.45, 33.95], [0.23, 3.65, 33.71], [6.96, 6.18, 33.71], [3.82, 6.18, 33.71], [3.36, 3.65, 33.71], [7.16, 9.92, 32.11], [3.62, 9.92, 32.11], [0.02, 4.94, 32.15], [3.58, 4.94, 32.14], [1.8, 8.71, 32.13], [5.39, 1.08, 32.17], [5.39, 4.0, 32.16], [1.8, 5.87, 32.15], [5.39, 8.35, 32.06], [1.8, 1.42, 32.06], [6.92, 6.22, 30.62], [0.29, 3.64, 30.6], [3.31, 3.64, 30.6], [3.86, 6.22, 30.62], [5.39, 2.5, 30.49], [1.8, 7.41, 30.23], [5.39, 7.45, 30.09], [1.8, 2.32, 30.24], [3.77, 8.72, 29.96], [3.52, 1.15, 29.95], [0.07, 1.15, 29.95], [7.01, 8.72, 29.96], [3.62, 4.9, 28.62], [7.15, 4.9, 28.62], [3.57, 10.04, 28.4], [0.02, 10.04, 28.4], [5.39, 3.4, 28.6], [1.8, 6.01, 28.67], [1.8, 9.17, 28.26], [5.39, 9.65, 27.75], [1.79, 3.15, 28.42], [5.39, 6.26, 28.42], [3.41, 1.2, 26.82], [0.17, 1.2, 26.82], [5.39, 2.67, 26.55], [1.79, 2.62, 26.47], [0.04, 4.06, 26.56], [3.55, 4.06, 26.56]], "relaxed_positions_A": [[0.0, 10.16, 7.06], [1.8, 1.23, 6.8], [1.8, 3.86, 6.8], [1.8, 2.54, 8.45], [0.0, 3.8, 8.63], [0.0, 1.27, 8.63], [7.18, 0.0, 10.5], [1.8, 1.27, 10.43], [1.8, 3.82, 10.43], [1.8, 2.54, 12.21], [0.0, 3.81, 12.21], [0.0, 1.27, 12.21], [0.0, 0.0, 14.01], [1.8, 1.27, 14.01], [1.8, 3.81, 14.01], [1.8, 2.54, 15.81], [0.0, 3.81, 15.81], [0.0, 1.27, 15.81], [0.0, 0.0, 17.6], [1.8, 1.27, 17.6], [1.8, 3.81, 17.6], [1.8, 2.54, 19.4], [0.0, 3.81, 19.4], [0.0, 1.27, 19.4], [7.18, 10.09, 21.16], [1.8, 1.11, 21.23], [1.8, 3.65, 21.17], [1.8, 2.57, 22.96], [0.04, 3.95, 22.97], [7.17, 1.39, 23.03], [7.17, 0.08, 24.69], [1.8, 1.3, 24.81], [1.8, 3.71, 24.76], [0.0, 5.08, 7.06], [1.8, 6.31, 6.8], [1.8, 8.94, 6.8], [1.8, 7.62, 8.45], [0.0, 8.88, 8.63], [0.0, 6.35, 8.63], [7.18, 5.08, 10.5], [1.8, 6.35, 10.43], [1.8, 8.9, 10.43], [1.8, 7.62, 12.21], [0.0, 8.89, 12.21], [0.0, 6.35, 12.21], [0.0, 5.08, 14.01], [1.8, 6.35, 14.01], [1.8, 8.89, 14.01], [1.8, 7.62, 15.81], [0.0, 8.89, 15.81], [0.0, 6.35, 15.81], [0.0, 5.08, 17.6], [1.8, 6.35, 17.6], [1.8, 8.89, 17.6], [1.8, 7.62, 19.4], [0.0, 8.89, 19.4], [0.0, 6.35, 19.4], [0.0, 5.11, 21.16], [1.8, 6.18, 21.17], [1.8, 8.72, 21.22], [1.8, 7.68, 23.25], [0.02, 9.03, 23.03], [7.18, 6.52, 23.0], [7.17, 5.1, 24.69], [1.8, 6.22, 24.82], [1.8, 8.98, 24.88], [3.59, 10.16, 7.06], [5.39, 1.23, 6.8], [5.39, 3.86, 6.8], [5.39, 2.54, 8.45], [3.59, 3.8, 8.63], [3.59, 1.27, 8.63], [3.59, 0.0, 10.5], [5.39, 1.27, 10.43], [5.39, 3.82, 10.43], [5.39, 2.54, 12.21], [3.59, 3.81, 12.21], [3.59, 1.27, 12.21], [3.59, 0.0, 14.01], [5.39, 1.27, 14.01], [5.39, 3.81, 14.01], [5.39, 2.54, 15.81], [3.59, 3.81, 15.81], [3.59, 1.27, 15.81], [3.59, 0.0, 17.6], [5.39, 1.27, 17.6], [5.39, 3.81, 17.6], [5.39, 2.54, 19.4], [3.59, 3.81, 19.4], [3.59, 1.27, 19.4], [3.59, 10.09, 21.16], [5.39, 1.1, 21.2], [5.39, 3.64, 21.21], [5.39, 2.57, 22.99], [3.55, 3.95, 22.97], [3.61, 1.39, 23.03], [3.61, 0.08, 24.69], [5.39, 1.27, 24.88], [5.39, 3.76, 24.69], [3.59, 5.08, 7.06], [5.39, 6.31, 6.8], [5.39, 8.94, 6.8], [5.39, 7.62, 8.45], [3.59, 8.88, 8.63], [3.59, 6.35, 8.63], [3.59, 5.08, 10.5], [5.39, 6.35, 10.43], [5.39, 8.9, 10.43], [5.39, 7.62, 12.21], [3.59, 8.89, 12.21], [3.59, 6.35, 12.21], [3.59, 5.08, 14.01], [5.39, 6.35, 14.01], [5.39, 8.89, 14.01], [5.39, 7.62, 15.81], [3.59, 8.89, 15.81], [3.59, 6.35, 15.81], [3.59, 5.08, 17.6], [5.39, 6.35, 17.6], [5.39, 8.89, 17.6], [5.39, 7.62, 19.4], [3.59, 8.89, 19.4], [3.59, 6.35, 19.4], [3.59, 5.11, 21.16], [5.39, 6.17, 21.16], [5.39, 8.72, 21.23], [5.39, 7.66, 23.22], [3.57, 9.03, 23.03], [3.6, 6.52, 23.0], [3.6, 5.1, 24.69], [5.39, 6.24, 24.85], [5.39, 8.96, 24.83], [0.08, 3.73, 44.99], [3.51, 3.73, 44.99], [5.39, 2.37, 44.69], [1.8, 2.62, 44.8], [3.26, 1.17, 44.66], [0.33, 1.17, 44.66], [3.6, 4.84, 42.98], [7.17, 4.83, 42.98], [3.51, 10.03, 43.13], [0.08, 10.03, 43.13], [5.39, 3.34, 42.89], [1.8, 5.97, 42.92], [1.8, 9.02, 43.23], [5.39, 0.19, 43.68], [1.8, 3.23, 42.91], [5.39, 6.19, 43.13], [3.45, 1.06, 41.49], [3.83, 8.65, 41.66], [6.94, 8.65, 41.66], [0.14, 1.06, 41.5], [1.8, 7.37, 41.35], [5.39, 2.45, 40.97], [1.8, 2.28, 41.17], [5.39, 7.35, 41.43], [0.24, 3.57, 40.85], [6.94, 6.16, 40.92], [3.84, 6.16, 40.92], [3.35, 3.57, 40.85], [7.17, 9.88, 39.39], [3.61, 9.88, 39.39], [0.01, 4.91, 39.36], [3.58, 4.91, 39.35], [1.79, 8.66, 39.42], [5.39, 1.03, 39.32], [5.39, 3.98, 39.32], [1.8, 5.83, 39.35], [5.39, 8.29, 39.46], [1.8, 1.36, 39.38], [6.96, 6.14, 37.78], [0.23, 3.62, 37.78], [3.36, 3.61, 37.78], [3.82, 6.15, 37.78], [5.39, 2.34, 37.55], [1.8, 7.42, 37.55], [5.39, 7.42, 37.55], [1.8, 2.34, 37.55], [3.82, 8.69, 37.31], [3.36, 1.06, 37.31], [0.23, 1.06, 37.31], [6.96, 8.69, 37.31], [3.59, 4.88, 35.72], [0.0, 4.87, 35.72], [3.59, 9.96, 35.72], [-0.0, 9.96, 35.72], [5.39, 3.6, 35.72], [1.8, 6.16, 35.72], [1.8, 9.05, 35.72], [5.39, 0.7, 35.72], [1.8, 3.23, 35.72], [5.39, 6.53, 35.72], [3.36, 1.06, 34.13], [3.83, 8.7, 34.13], [6.96, 8.69, 34.13], [0.23, 1.06, 34.13], [1.8, 7.42, 33.9], [5.39, 2.34, 33.9], [1.8, 2.34, 33.9], [5.39, 7.42, 33.9], [0.23, 3.61, 33.66], [6.96, 6.14, 33.66], [3.82, 6.14, 33.66], [3.36, 3.61, 33.66], [7.16, 9.88, 32.1], [3.62, 9.88, 32.1], [0.01, 4.91, 32.1], [3.58, 4.91, 32.1], [1.8, 8.68, 32.12], [5.39, 1.04, 32.15], [5.39, 3.95, 32.11], [1.8, 5.84, 32.11], [5.39, 8.35, 32.02], [1.8, 1.35, 32.02], [6.91, 6.19, 30.59], [0.29, 3.6, 30.57], [3.31, 3.6, 30.57], [3.86, 6.19, 30.59], [5.39, 2.46, 30.47], [1.8, 7.36, 30.24], [5.39, 7.43, 30.06], [1.8, 2.28, 30.23], [3.74, 8.68, 29.96], [3.54, 1.12, 29.94], [0.05, 1.12, 29.94], [7.04, 8.67, 29.96], [3.63, 4.87, 28.64], [7.15, 4.87, 28.64], [3.58, 10.0, 28.4], [0.01, 10.0, 28.4], [5.39, 3.39, 28.61], [1.8, 5.95, 28.7], [1.8, 9.17, 28.22], [5.39, 9.55, 27.78], [1.8, 3.13, 28.41], [5.39, 6.21, 28.42], [3.45, 1.19, 26.83], [0.15, 1.19, 26.83], [5.39, 2.7, 26.55], [1.8, 2.61, 26.48], [0.02, 4.06, 26.58], [3.57, 4.06, 26.58]], "largest_force_eV_per_A": 0.011}, "notes_on_the_results": {"warnings": ["Lu₂Sn₂O₇'s bare levels, and so the dipole, are those of its partly filled plane, and may be far from a real surface's. So may the line-up, where the crystals hardly bond.", "The joined cell has rearranged, moving an atom of O in Lu₂Sn₂O₇ by 1.5 Å, and another search could end elsewhere."]}, "run_times": ["structure search with the learned potential PET-MAD and D3 (242 atoms): 752 s on 16 vCPUs (AMD EPYC).", "r²SCAN+rVV10 potentials and edges of a bulk crystal in our DFT code (3 atoms): 3 s on 16 vCPUs (AMD EPYC).", "HSE06 band edges of a bulk crystal in our DFT code (3 atoms): 7 s on 16 vCPUs (Intel Xeon).", "r²SCAN+rVV10 potentials and edges of a bulk crystal in our DFT code (22 atoms): 13 s on 16 vCPUs (Intel Xeon).", "HSE06 band edges of a bulk crystal in our DFT code (22 atoms): 126 s on 60 vCPUs (AMD EPYC).", "r²SCAN+rVV10 relaxation of a slab in our DFT code, 3 runs (110 to 242 atoms): 277 to 3,727 s each on 16 vCPUs (Intel Xeon).", "r²SCAN+rVV10 single point of a slab in our DFT code, 2 runs (110 to 242 atoms): 276 to 4,342 s each on 16 vCPUs (Intel Xeon).", "r²SCAN+rVV10 relaxation of a slab in our DFT code (132 atoms): 185 s on 16 vCPUs (Intel Xeon).", "r²SCAN+rVV10 single point of a slab in our DFT code (132 atoms): 68 s on 16 vCPUs (Intel Xeon)."]}